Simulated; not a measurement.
{"series": "Adsorption of the compounds MCl4 on W(110), with half a layer of O in threefold hollows (2×1), beyond DFT", "what_changes": "the central atom M", "about": "These values are gathered from the members' own records, and the series may have further members that aren't given here. A pair of members is compared in the methods that have both. The methods disagree on it if two put it in opposite orders, each by more than any stated margin, and it's otherwise too close to tell if one is within that margin. Signs are counted likewise. A percentage is null where the mean size is within the margin. Agreement between methods doesn't show that they're right.", "quantities": [{"quantity": "adsorption energy, in eV", "methods_and_checks": ["Plane-wave PAW DFT, with one adsorbate in a periodic slab's cell. A learned potential proposed the poses, r²SCAN+rVV10 relaxed the best, and the other functionals took its lowest structure, which they relaxed again on metals and left as it was elsewhere, so another form may be lower in them. Each value is for the lowest structure found in which the adsorbate stays whole, counted from the clean slab and the free adsorbate, and is negative for binding. A member that reacted in every start, or in effect in its lowest structure, is missing. Reactions weren't searched for and no barrier was calculated, so a member with no remark on a lower product may be only metastable too. Members can also differ in their cell, as each one's coverage shows, and unlike surfaces in their slab's thickness and in how fully they're ended. The methods beyond DFT are single points on r²SCAN+rVV10's structures. The RPA takes the whole slab and PBEsol's orbitals, and rSE adds renormalised single excitations. A CCSD(T)-corrected value is RPA+rSE's on the slab, or failing that r²SCAN+rVV10's, plus CCSD(T)'s difference from it on a capped cluster."], "members": [{"member": "SiCl4", "note": "0.9 per nm²; no bond to the surface; the search also met a lower product of a reaction, at -1.70 eV in r²SCAN+rVV10; in r²SCAN+rVV10 its class is unchecked against measurements; in RPA its class is unchecked against measurements", "RPA": -0.4, "r²SCAN+rVV10": -0.52, "rev-vdW-DF2": -0.42, "vdW-DF2": -0.41}, {"member": "TiCl4", "note": "0.9 per nm²; Ti bonded to the surface's O at 2.06 Å, with 1 Ti–Cl bond much stretched; the search also met a lower product of a reaction, at -2.61 eV in r²SCAN+rVV10; in r²SCAN+rVV10 its class is unchecked against measurements; its own record has a doubt; in RPA its class is unchecked against measurements", "RPA": -1.55, "r²SCAN+rVV10": -1.64, "rev-vdW-DF2": -1.33}, {"member": "HfCl4", "note": "0.9 per nm²; Hf bonded to the surface's O at 2.08 Å, with 1 Hf–Cl bond much stretched; the search also met a lower product of a reaction, at -2.46 eV in r²SCAN+rVV10; in r²SCAN+rVV10 its class is unchecked against measurements; its own record has a doubt; in RPA its class is unchecked against measurements", "RPA": -1.99, "r²SCAN+rVV10": -2.18, "rev-vdW-DF2": -1.79, "vdW-DF2": -1.0}], "agreement": {"margin": 0.05, "all methods": {"on_each_member's_sign": {"agree": 3, "disagree": 0}, "on_each_pair's_order": {"agree": 3, "disagree": 0}}, "r²SCAN+rVV10 against RPA": {"on_each_member's_sign": {"agree": 3, "disagree": 0}, "on_each_pair's_order": {"agree": 3, "disagree": 0}, "mean_difference": -0.133, "mean_absolute_difference_as_percent_of_the_mean_size": 10.2, "mean_absolute_difference_in_changes_between_members_as_percent_of_their_mean_size": 6.3}, "rev-vdW-DF2 against RPA": {"on_each_member's_sign": {"agree": 3, "disagree": 0}, "on_each_pair's_order": {"agree": 3, "disagree": 0}, "mean_difference": 0.133, "mean_absolute_difference_as_percent_of_the_mean_size": 11.2, "mean_absolute_difference_in_changes_between_members_as_percent_of_their_mean_size": 15.1}, "vdW-DF2 against RPA": {"on_each_member's_sign": {"agree": 2, "disagree": 0}, "on_each_pair's_order": {"agree": 1, "disagree": 0}, "mean_difference": 0.49, "mean_absolute_difference_as_percent_of_the_mean_size": 41.8, "mean_absolute_difference_in_changes_between_members_as_percent_of_their_mean_size": 62.9}}}]}